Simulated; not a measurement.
{"formula": "LaY15O24", "space_group": "C2", "property": "surface energy and band edges", "of": {"face": "(1 1 -1)", "terminations": ["O, with Y at 0.10 Å beneath it as cut", "Y, with 3 O at 0.12 Å, Y2O at 0.27 Å and LaO2 at 0.43 Å beneath it as cut"]}, "method": {"name": "r²SCAN on a slab", "program": "dft"}, "notes": ["The cut breaks 13.7 Y–O (2.24 to 2.35 Å) and 1.2 La–O (2.35 Å) bonds per nm², for the two new faces together.", "The slab's two sides differ, so its energy and stress are their means, and any pair of numbers is in the order of the terminations.", "The slab is bare and stoichiometric. A learned potential (PET-OMat) chose its cut.", "The remaining notes are on the crystal's structure and ground state.", "The gap in r²SCAN is typically 20 to 30% too narrow, by our tests."], "caution": "Some of these results are doubtful; see the notes after them.", "structure": {"cell": {"a": 15.03, "b": 10.663, "c": 10.654, "beta": 134.82}, "sites": [["La", "2a", 0, 0.0006, 0], ["Y", "2a", 0, 0.5058, 0], ["Y", "2b", 0, 0.4396, 0.5], ["Y", "2b", 0, 0.9404, 0.5], ["Y", "4c", 0.0324, 0.7202, 0.2847], ["Y", "4c", 0.0342, 0.2244, 0.7833], ["Y", "4c", 0.2473, 0.2197, 0.745], ["Y", "4c", 0.2476, 0.4712, 0.5282], ["Y", "4c", 0.2491, 0.4733, 0.033], ["Y", "4c", 0.2486, 0.7244, 0.7482], ["O", "4c", 0.1087, 0.0923, 0.7068], ["O", "4c", 0.1094, 0.3534, 0.0115], ["O", "4c", 0.1092, 0.5925, 0.5117], ["O", "4c", 0.1159, 0.8459, 0.2209], ["O", "4c", 0.117, 0.3217, 0.4773], ["O", "4c", 0.1201, 0.6255, 0.981], ["O", "4c", 0.1195, 0.8224, 0.7605], ["O", "4c", 0.1243, 0.1264, 0.2712], ["O", "4c", 0.1506, 0.5792, 0.2806], ["O", "4c", 0.151, 0.8633, 0.5222], ["O", "4c", 0.1537, 0.3634, 0.7831], ["O", "4c", 0.158, 0.0887, 0.0239]], "relaxed_in": "r²SCAN", "starting_structure": "a guess, made by putting other elements into another crystal's structure, and relaxing or resizing it with learned potentials", "slab": {"atoms": 120, "thickness_A": 22.6, "surface_cell": {"a": 9.21, "b": 9.25, "gamma": 109.5}}}, "values": {"mean_surface_energy_J_per_m2": null, "ionisation_energy_eV": null, "electron_affinity_eV": null}, "ground_state": {"method": "r²SCAN", "program": "dft", "energy_above_hull_meV_per_atom": 7, "magnetic_order": "none"}, "notes_on_the_results": {"notes": ["As cut, the slab has an electric field inside, from a polar cut or from charge that passes between its sides, and it wasn't relaxed. Another termination of this face needn't have one. Such a field tilts a slab's levels, and makes its energy depend on its thickness. So its figures are unreliable, and none is given as a value."], "on_the_method": {"known_error": "None applies, since it gives no value."}}, "run_times": {"this_property": ["The learned potential PET-OMat, first guess at the structure, which DFT may not use (40 atoms): 8 s on 4 vCPUs (Intel Xeon).", "The learned potential PET-OMat, screening and relaxations of candidate slabs, 5 runs: from 66 s (at most 128 atoms, 1 face) to 5.9 min (at most 128 atoms, 12 faces) on 16 vCPUs, summing to 14 min.", "r²SCAN single point, 20 runs: from 13 s (40 atoms, 32 k-points) to 2.7 min (240 atoms, 4 k-points, cell with vacuum) on 16 vCPUs, summing to 23 min.", "r²SCAN relaxation in a fixed cell, 6 runs (4 k-points, cell with vacuum): from 30 s (80 atoms, 4 steps) to 4.8 min (240 atoms, 5 steps) on 16 vCPUs (AMD EPYC), summing to 11 min.", "r²SCAN single point with band energies, 3 runs (bands at 14 k-points, cell with vacuum): from 2.5 min (120 atoms, 9 k-points) to 12 min (240 atoms, 4 k-points) on 16 vCPUs, summing to 18 min.", "r²SCAN single point with band energies, 2 runs (40 atoms, bands at 1 k-point): 14 s (2×2×2 k-mesh) and 23 s (16 k-points) on 4 vCPUs (AMD EPYC).", "HSE06 single point with band energies (40 atoms, 2×2×2 k-mesh, bands at 2 k-points): 49 s on 16 vCPUs (AMD EPYC).", "HSE06 single point, 3 runs (cell with vacuum): from 1.8 min to 2.2 min (both of those: 80 atoms, 4 k-points) on 16 vCPUs (AMD EPYC), summing to 6.1 min.", "Together these used 19 vCPU-hours.", "These runs were for 7 cuts of its faces together."]}}